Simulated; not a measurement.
{"material": "Pnna BiNbO₄(100) on R-3m RbHoSe₂(10-14)", "family": "junctions of semiconductors and insulators", "design": {"substrate": "RbHoSe2", "film": "BiNbO4", "fit": 1}, "method": "One abrupt interface between two stoichiometric slabs in vacuum, at 0 K, with the film strained to the substrate. Indices are on the axes of each space group's standard setting. Each crystal was relaxed beforehand in r²SCAN+rVV10 in VASP. The learned potential PET-MAD ranked its faces and endings, and with D3 chose the arrangement, and but for magnetic metals and some other magnets set the film's thinning and inner displacements and each slab's far face, which DFT holds as they are. r²SCAN+rVV10 in our DFT code (PAW, 480 eV, dipole correction) relaxed up to 6 Å on each side of the interface, and the same atoms of each slab alone, for up to three pairs of endings. The values are those of the pair with the highest work of separation less the cost of its two cuts, which is the potential's less what the bare slabs gain in DFT. Band edges are those of the unstrained bulk crystals in HSE06, plus any spin–orbit shift from r²SCAN in VASP, lined up by the atoms' potentials in each slab's middle, and followed to the interface along any field there.", "check_against_measurements": {"summary": "The valence offsets were compared with published measurements on 103 pairs, whatever face was measured, and the conduction offsets on 40, many of them derived from measured gaps. They were 0.91 and 0.93 eV off (root mean square). Half of the valence offsets were within 0.38 eV, but 19 missed by over 1 eV, and the worst by 3.9 eV. Sorted afterwards, those with a face that is said to be made neutral by a partly filled plane, or with a warning of a field, did no better than predicting no change, and those with a gap of over 6 eV were about 1.2 eV off. The work and the dipole are unchecked. About a fifth of the library was added after this comparison: most of its magnets, ordered alloys and semimetals, every crystal of over 24 atoms, and those with Pr, Nd or a noble gas.", "properties": {"valence offset": {"bar": "missed, with a mean error in a change of 0.92 eV, against a bar of 0.35 and 1.76 for predicting no change", "least_change_taken_as_resolved": "0.95 eV"}, "conduction offset": {"bar": "missed, with a mean error in a change of 0.70 eV, against a bar of 0.35 and 1.42 for predicting no change", "least_change_taken_as_resolved": "0.95 eV"}}}, "warnings": ["The 4f electrons of Ho are held in the core, as for a trivalent atom, by pslibrary's PAW files with an added f projector that was set by agreement with VASP.", "Nothing tests how far the two crystals would react in time, or whether this interface could be grown. Other faces, endings or oxygen contents can give very different values."], "caution": "Some of these results are doubtful; see the notes after them.", "substrate": {"formula": "RbHoSe2", "space_group": "R-3m", "lattice_lengths_A": [4.176, 4.176, 23.696], "face": "(10-14)", "cells_in_the_ending": 1, "outer_planes_before_relaxing": "RbHoSe, Se at 0.4 Å", "on_the_relaxed_bare_face": "each element's outermost atom lies at a depth of 0.0 Å for Rb, 0.0 Å for Se and 0.5 Å for Ho", "hse06_gap_eV": 2.56, "r2scan_rvv10_gap_without_spin_orbit_coupling_eV": 2.26, "spin_orbit_coupling_included": true, "bare_ionisation_energy_eV": 4.82, "bare_electron_affinity_eV": 2.25}, "film": {"formula": "BiNbO4", "space_group": "Pnna", "lattice_lengths_A": [5.681, 11.672, 4.98], "face": "(100)", "cells_in_the_ending": 1, "outer_planes_before_relaxing": "O₂, NbO₂ at 0.3 Å, Bi₂ at 1.0 Å, NbO₂ at 1.6 Å", "on_the_relaxed_bare_face": "each element's outermost atom lies at a depth of 0.0 Å for O, 0.7 Å for Bi and 1.2 Å for Nb", "note": "The lattice lengths are the unstrained crystal's, and the bare levels the strained film's.", "hse06_gap_eV": 4.14, "r2scan_rvv10_gap_without_spin_orbit_coupling_eV": 3.42, "spin_orbit_coupling_included": true, "bare_ionisation_energy_eV": 7.64, "bare_electron_affinity_eV": 3.5}, "fit": "2 cells of BiNbO₄(100) on 3 of RbHoSe₂(10-14), with [001] along [3-2-1-1], in 115.9 Å² and 240 atoms; the film is strained by +2.0% and −2.2% in the plane and +0.2% along its normal", "values": {"valence_offset_eV": -2.54, "conduction_offset_eV": -0.96, "work_of_separation_J_per_m2": 0.82, "shortest_distance_across_A": 2.23, "interface_dipole_eV": 0.29, "alignment": "staggered (type II), with the lower conduction edge in BiNbO₄ and the higher valence edge in RbHoSe₂"}, "standard_errors": {}, "definitions": {"valence_offset_eV": "The film's valence edge less the substrate's.", "conduction_offset_eV": "The film's conduction edge less the substrate's.", "work_of_separation_J_per_m2": "The energy to part the interface into two relaxed slabs, with the film still strained.", "shortest_distance_across_A": "The shortest distance between an atom of the substrate and one of the film.", "interface_dipole_eV": "How far joining raises the film's levels against the substrate's, from where a common vacuum level puts them."}, "search": ["the learned potential PET-MAD, with D3's dispersion, relaxed 32 placings, and has a work of separation of 0.84 J/m² for this one", "RbHoSe₂ ends, before relaxing and in one cell of its face, in RbHoSe, Se at 0.4 Å", "BiNbO₄ ends, before relaxing and in one cell of its face, in O₂, NbO₂ at 0.3 Å, Bi₂ at 1.0 Å, NbO₂ at 1.6 Å", "the potential has no spin, and was given Y in place of Ho"], "other_endings": [], "bonding": "shortest distance across 2.23 Å (O–Ho, the film's atom first); contacts within 1.17 times their covalent radii and 0.7 Å of both atoms' shortest: O–Ho 3.4 per nm² at 2.23–2.30 Å, Nb–Se 0.9 per nm² at 2.71 Å, Bi–Se 1.7 per nm² at 2.72–2.92 Å, O–Rb 4.3 per nm² at 2.87–3.20 Å, Bi–Rb 0.9 per nm² at 3.60 Å", "structure": {"cell_A": [[4.176, 9.254, 0.0], [-8.352, 9.254, 0.0], [0.0, 0.0, 50.4]], "symbols": "Se Rb Ho Se Se Rb Ho Se Se Rb Ho Se Se Rb Ho Se Se Rb Ho Se Se Rb Ho Se Se Rb Ho Se Se Rb Ho Se Se Rb Ho Se Se Rb Ho Se Se Rb Ho Se Se Rb Ho Se Se Rb Ho Se Se Rb Ho Se Se Rb Ho Se Se Rb Ho Se Se Rb Ho Se Se Rb Ho Se O O O O Nb Bi Bi Nb O O O O O O O O Nb Bi Bi Nb O O O O O O O O Nb Bi Bi Nb O O O O O O O O Nb Bi Bi Nb O O O O O O O O Nb Bi Bi Nb O O O O O O O O Nb Bi Bi Nb O O O O O O O O Nb Bi Bi Nb O O O O O O O O Nb Bi Bi Nb O O O O O O O O Nb Bi Bi Nb O O O O O O O O Nb Bi Bi Nb O O O O O O O O Nb Bi Bi Nb O O O O O O O O Nb Bi Bi Nb O O O O O O O O Nb Bi Bi Nb O O O O O O O O Nb Bi Bi Nb O O O O", "substrate_atoms": 72, "positions_from_the_learned_potential_A": [[0.0, 11.72, 6.66], [-6.26, 8.98, 6.64], [-2.09, 13.54, 7.14], [-4.18, 15.54, 7.1], [-2.09, 13.61, 9.9], [-4.18, 10.91, 9.97], [-4.18, 15.62, 9.99], [-6.27, 8.29, 10.2], [-4.18, 6.27, 12.9], [-2.09, 12.85, 13.12], [-6.26, 8.23, 13.12], [-4.18, 10.18, 13.34], [-6.26, 8.16, 15.99], [-4.18, 14.74, 16.21], [-4.18, 10.11, 16.21], [-2.09, 12.06, 16.43], [-0.0, 10.03, 19.07], [-6.24, 7.34, 19.39], [-2.16, 12.0, 19.36], [-4.16, 14.0, 19.64], [-2.23, 11.79, 22.17], [-4.46, 9.35, 22.72], [0.1, 13.42, 22.32], [-1.87, 15.43, 22.64], [-4.17, 11.72, 6.66], [2.09, 8.98, 6.64], [-6.27, 13.54, 7.14], [-0.0, 6.29, 7.1], [-6.27, 13.61, 9.9], [0.0, 1.65, 9.97], [-0.0, 6.36, 9.99], [2.09, 8.29, 10.2], [-4.18, 15.53, 12.9], [-6.26, 12.85, 13.12], [2.09, 8.23, 13.12], [0.0, 0.93, 13.34], [2.09, 8.16, 15.99], [0.0, 5.49, 16.21], [0.0, 0.86, 16.21], [-6.26, 12.06, 16.43], [-4.24, 10.04, 19.1], [2.15, 7.43, 19.38], [-6.25, 12.11, 19.34], [-0.02, 4.81, 19.41], [-6.41, 12.15, 22.16], [-8.12, 9.33, 22.76], [-4.27, 13.82, 22.9], [2.0, 6.87, 22.7], [0.0, 2.47, 6.66], [-2.08, 8.98, 6.64], [-2.09, 4.28, 7.14], [-4.18, 6.29, 7.1], [-2.09, 4.35, 9.9], [0.0, 10.91, 9.97], [-4.18, 6.36, 9.99], [-2.09, 8.29, 10.2], [-0.0, 6.27, 12.9], [-2.09, 3.6, 13.12], [-2.09, 8.23, 13.12], [0.0, 10.18, 13.34], [-2.09, 8.16, 15.99], [-4.18, 5.49, 16.21], [0.0, 10.11, 16.21], [-2.09, 2.81, 16.43], [0.07, 0.79, 19.08], [-2.15, 7.42, 19.35], [-2.04, 2.72, 19.28], [-4.17, 4.63, 19.49], [-1.82, 2.59, 22.05], [-0.14, 9.34, 22.45], [-0.04, 4.85, 22.28], [-2.33, 6.5, 22.58], [-7.98, 9.0, 43.76], [-5.15, 9.54, 43.58], [-0.05, 10.48, 43.46], [0.22, 7.42, 43.04], [-6.72, 9.22, 42.55], [0.17, 3.44, 43.02], [-3.3, 10.08, 42.76], [-1.29, 6.67, 42.18], [-4.08, 12.04, 41.94], [-7.1, 11.05, 41.86], [-0.05, 5.04, 41.65], [-2.62, 8.19, 41.84], [-5.95, 13.29, 40.87], [-4.55, 9.8, 40.91], [-2.36, 5.89, 40.53], [-0.21, 7.6, 40.37], [-5.39, 11.53, 40.26], [-0.84, 0.99, 39.87], [-3.71, 8.0, 39.86], [-0.18, 9.09, 39.32], [-6.24, 7.55, 39.06], [-6.59, 10.7, 39.12], [1.76, 9.11, 38.92], [-2.14, 9.14, 38.95], [-4.19, 18.34, 37.93], [-4.52, 9.19, 37.93], [-0.27, 10.57, 37.66], [-0.09, 7.71, 37.66], [-6.44, 9.13, 37.5], [0.43, 3.47, 36.99], [-2.89, 10.18, 36.99], [-1.23, 6.82, 36.49], [-4.26, 12.33, 36.31], [-6.53, 10.58, 36.32], [0.01, 5.35, 36.04], [-2.46, 8.29, 36.04], [-6.63, 12.92, 35.09], [-4.17, 9.98, 35.09], [-2.36, 5.95, 34.81], [-0.09, 7.7, 34.81], [-5.4, 11.45, 34.64], [-0.79, 0.93, 34.14], [-3.74, 8.09, 34.15], [-0.18, 9.14, 33.63], [-6.36, 7.71, 33.47], [-6.54, 10.56, 33.47], [1.74, 9.18, 33.2], [-2.1, 9.09, 33.2], [-4.19, 18.34, 32.24], [-4.52, 9.19, 32.24], [-0.27, 10.57, 31.97], [-0.09, 7.71, 31.96], [-6.44, 9.13, 31.81], [0.43, 3.47, 31.29], [-2.89, 10.18, 31.3], [-1.23, 6.82, 30.8], [-4.26, 12.33, 30.62], [-6.53, 10.58, 30.63], [0.01, 5.35, 30.35], [-2.46, 8.29, 30.35], [-6.58, 12.96, 29.39], [-4.2, 9.98, 29.38], [-2.45, 5.92, 29.12], [-0.08, 7.65, 29.08], [-5.36, 11.49, 28.95], [-0.79, 0.93, 28.4], [-3.92, 8.06, 28.46], [-0.25, 9.16, 28.04], [-6.4, 7.84, 27.89], [-6.59, 10.68, 27.78], [1.57, 9.41, 27.43], [-2.15, 8.98, 27.52], [4.02, 9.24, 26.45], [-4.53, 9.12, 26.55], [-0.62, 10.7, 26.47], [0.06, 7.62, 26.1], [-6.55, 9.31, 26.19], [0.44, 3.5, 25.7], [-2.82, 10.2, 25.82], [-1.36, 6.81, 25.12], [-4.27, 12.53, 24.76], [-6.5, 10.54, 24.91], [-0.32, 5.17, 24.53], [-2.17, 8.53, 24.7], [-5.89, 13.63, 43.76], [-3.07, 14.17, 43.58], [-2.14, 5.85, 43.46], [-1.86, 2.8, 43.04], [-4.63, 13.85, 42.55], [2.26, 8.06, 43.02], [-1.21, 14.71, 42.76], [0.8, 11.3, 42.18], [-6.17, 7.42, 41.94], [-5.01, 15.68, 41.86], [2.04, 9.67, 41.65], [-0.53, 12.82, 41.84], [-3.86, 17.92, 40.87], [-2.46, 14.43, 40.91], [-0.27, 10.52, 40.53], [-2.29, 2.97, 40.37], [-3.3, 16.15, 40.26], [1.25, 5.61, 39.87], [-1.62, 12.63, 39.86], [-2.27, 4.46, 39.32], [-4.16, 12.17, 39.06], [-4.5, 15.33, 39.12], [-0.33, 4.48, 38.92], [-0.05, 13.77, 38.95], [-6.28, 13.71, 37.93], [-2.43, 13.82, 37.93], [-2.36, 5.94, 37.66], [-2.18, 3.09, 37.66], [-4.36, 13.76, 37.5], [2.52, 8.09, 36.99], [-4.97, 5.56, 36.99], [0.86, 11.45, 36.49], [-6.35, 7.71, 36.31], [-4.44, 15.2, 36.32], [2.09, 9.98, 36.04], [-0.37, 12.92, 36.04], [-4.54, 17.55, 35.09], [-2.08, 14.61, 35.09], [-0.27, 10.57, 34.81], [-2.18, 3.07, 34.81], [-3.31, 16.07, 34.64], [1.3, 5.55, 34.14], [-1.65, 12.72, 34.15], [-2.27, 4.51, 33.63], [-4.27, 12.34, 33.47], [-4.45, 15.19, 33.47], [-0.34, 4.56, 33.2], [-0.02, 13.72, 33.2], [-6.28, 13.71, 32.24], [-2.43, 13.82, 32.24], [-2.36, 5.94, 31.97], [-2.18, 3.09, 31.96], [-4.36, 13.76, 31.81], [2.52, 8.09, 31.29], [-4.97, 5.56, 31.3], [0.86, 11.45, 30.8], [-6.35, 7.71, 30.62], [-4.44, 15.2, 30.63], [2.09, 9.98, 30.35], [-0.37, 12.92, 30.35], [3.72, 8.26, 29.33], [-1.96, 14.67, 29.29], [-0.37, 10.55, 29.21], [-2.05, 3.09, 29.21], [-3.31, 16.1, 28.97], [1.4, 5.6, 28.48], [-1.59, 12.78, 28.34], [-2.2, 4.48, 28.01], [-4.21, 12.26, 27.7], [-4.38, 15.16, 27.78], [-0.29, 4.67, 27.49], [0.25, 13.21, 27.31], [-6.26, 13.86, 26.53], [-2.33, 13.91, 26.41], [-2.47, 6.05, 26.31], [-1.73, 2.89, 26.44], [-4.32, 13.8, 26.09], [2.22, 8.08, 25.5], [-5.29, 6.05, 25.26], [0.87, 11.5, 25.62], [-6.49, 7.76, 25.13], [-4.36, 15.1, 24.82], [1.51, 9.98, 24.7], [0.23, 12.73, 24.44]], "relaxed_positions_A": [[0.0, 11.72, 6.66], [-6.26, 8.98, 6.64], [-2.09, 13.54, 7.14], [-4.18, 15.54, 7.1], [-2.09, 13.61, 9.9], [-4.18, 10.91, 9.97], [-4.18, 15.62, 9.99], [-6.27, 8.29, 10.2], [-4.18, 6.27, 12.9], [-2.09, 12.85, 13.12], [-6.26, 8.23, 13.12], [-4.18, 10.18, 13.34], [-6.26, 8.16, 15.99], [-4.18, 14.74, 16.21], [-4.18, 10.11, 16.21], [-2.09, 12.06, 16.43], [-0.01, 10.05, 19.06], [-6.25, 7.34, 19.33], [-2.17, 11.99, 19.3], [-4.17, 13.98, 19.67], [-2.24, 11.77, 22.15], [-4.49, 9.37, 22.66], [0.06, 13.37, 22.26], [-1.87, 15.39, 22.6], [-4.17, 11.72, 6.66], [2.09, 8.98, 6.64], [-6.27, 13.54, 7.14], [-0.0, 6.29, 7.1], [-6.27, 13.61, 9.9], [0.0, 1.65, 9.97], [-0.0, 6.36, 9.99], [2.09, 8.29, 10.2], [-4.18, 15.53, 12.9], [-6.26, 12.85, 13.12], [2.09, 8.23, 13.12], [0.0, 0.93, 13.34], [2.09, 8.16, 15.99], [0.0, 5.49, 16.21], [0.0, 0.86, 16.21], [-6.26, 12.06, 16.43], [-4.25, 10.06, 19.11], [2.14, 7.44, 19.33], [-6.26, 12.1, 19.3], [-0.03, 4.81, 19.4], [-6.44, 12.17, 22.17], [-8.12, 9.34, 22.68], [-4.27, 13.79, 22.83], [1.97, 6.87, 22.69], [0.0, 2.47, 6.66], [-2.08, 8.98, 6.64], [-2.09, 4.28, 7.14], [-4.18, 6.29, 7.1], [-2.09, 4.35, 9.9], [0.0, 10.91, 9.97], [-4.18, 6.36, 9.99], [-2.09, 8.29, 10.2], [0.0, 6.27, 12.9], [-2.09, 3.6, 13.12], [-2.09, 8.23, 13.12], [0.0, 10.18, 13.34], [-2.09, 8.16, 15.99], [-4.18, 5.49, 16.21], [0.0, 10.11, 16.21], [-2.09, 2.81, 16.43], [0.07, 0.81, 19.08], [-2.17, 7.42, 19.31], [-2.05, 2.71, 19.23], [-4.17, 4.6, 19.48], [-1.83, 2.59, 22.03], [-0.16, 9.33, 22.36], [-0.09, 4.81, 22.21], [-2.36, 6.45, 22.58], [-7.95, 9.0, 43.69], [-5.13, 9.54, 43.51], [-0.03, 10.48, 43.4], [0.25, 7.42, 42.98], [-6.69, 9.21, 42.48], [0.19, 3.43, 42.96], [-3.27, 10.08, 42.7], [-1.26, 6.67, 42.12], [-4.06, 12.04, 41.88], [-7.08, 11.04, 41.79], [-0.03, 5.03, 41.58], [-2.59, 8.18, 41.77], [-5.92, 13.28, 40.81], [-4.53, 9.8, 40.84], [-2.34, 5.89, 40.47], [-0.18, 7.59, 40.31], [-5.36, 11.52, 40.19], [-0.81, 0.98, 39.81], [-3.68, 7.99, 39.79], [-0.16, 9.08, 39.26], [-6.22, 7.54, 39.0], [-6.56, 10.7, 39.06], [1.78, 9.1, 38.85], [-2.11, 9.13, 38.89], [-4.17, 18.33, 37.87], [-4.5, 9.18, 37.87], [-0.25, 10.56, 37.6], [-0.07, 7.71, 37.59], [-6.42, 9.13, 37.43], [0.46, 3.46, 36.92], [-2.86, 10.18, 36.93], [-1.2, 6.82, 36.42], [-4.24, 12.33, 36.25], [-6.51, 10.57, 36.26], [0.03, 5.35, 35.98], [-2.43, 8.29, 35.98], [-6.6, 12.92, 35.02], [-4.15, 9.97, 35.02], [-2.33, 5.94, 34.74], [-0.07, 7.7, 34.74], [-5.38, 11.44, 34.57], [-0.77, 0.92, 34.08], [-3.72, 8.08, 34.08], [-0.16, 9.13, 33.56], [-6.33, 7.7, 33.4], [-6.51, 10.56, 33.41], [1.77, 9.18, 33.14], [-2.08, 9.08, 33.14], [-4.17, 18.33, 32.17], [-4.5, 9.18, 32.17], [-0.25, 10.56, 31.9], [-0.07, 7.71, 31.9], [-6.42, 9.13, 31.74], [0.46, 3.46, 31.23], [-2.86, 10.18, 31.23], [-1.2, 6.82, 30.73], [-4.24, 12.33, 30.56], [-6.51, 10.57, 30.57], [0.03, 5.35, 30.28], [-2.43, 8.29, 30.29], [-6.56, 12.95, 29.32], [-4.16, 9.97, 29.31], [-2.41, 5.89, 29.07], [-0.05, 7.65, 29.03], [-5.34, 11.48, 28.88], [-0.77, 0.92, 28.32], [-3.89, 8.06, 28.38], [-0.23, 9.16, 27.98], [-6.37, 7.84, 27.85], [-6.54, 10.65, 27.7], [1.58, 9.48, 27.36], [-2.12, 8.97, 27.46], [4.05, 9.26, 26.37], [-4.5, 9.07, 26.49], [-0.61, 10.7, 26.42], [0.1, 7.59, 26.05], [-6.54, 9.26, 26.11], [0.45, 3.49, 25.6], [-2.8, 10.18, 25.73], [-1.34, 6.79, 25.06], [-4.26, 12.51, 24.69], [-6.4, 10.46, 24.81], [-0.31, 5.16, 24.47], [-2.11, 8.52, 24.63], [-5.86, 13.63, 43.69], [-3.04, 14.16, 43.51], [-2.11, 5.85, 43.4], [-1.84, 2.79, 42.98], [-4.61, 13.84, 42.48], [2.28, 8.06, 42.96], [-1.19, 14.7, 42.7], [0.82, 11.29, 42.12], [-6.15, 7.41, 41.88], [-4.99, 15.67, 41.79], [2.06, 9.66, 41.58], [-0.5, 12.81, 41.77], [-3.83, 17.91, 40.81], [-2.44, 14.42, 40.84], [-0.25, 10.51, 40.47], [-2.27, 2.96, 40.31], [-3.27, 16.15, 40.19], [1.28, 5.61, 39.81], [-1.6, 12.62, 39.79], [-2.24, 4.45, 39.26], [-4.13, 12.17, 39.0], [-4.48, 15.32, 39.06], [-0.31, 4.47, 38.85], [-0.02, 13.76, 38.89], [-6.26, 13.71, 37.87], [-2.41, 13.81, 37.87], [-2.33, 5.93, 37.6], [-2.16, 3.08, 37.59], [-4.33, 13.76, 37.43], [2.55, 8.09, 36.92], [-4.95, 5.55, 36.93], [0.89, 11.44, 36.42], [-6.33, 7.7, 36.25], [-4.42, 15.2, 36.26], [2.12, 9.97, 35.98], [-0.34, 12.92, 35.98], [-4.52, 17.54, 35.02], [-2.06, 14.6, 35.02], [-0.24, 10.57, 34.74], [-2.16, 3.07, 34.74], [-3.29, 16.07, 34.57], [1.32, 5.55, 34.08], [-1.63, 12.71, 34.08], [-2.24, 4.5, 33.56], [-4.25, 12.33, 33.4], [-4.43, 15.18, 33.41], [-0.32, 4.55, 33.14], [0.01, 13.71, 33.14], [-6.26, 13.71, 32.17], [-2.41, 13.81, 32.17], [-2.33, 5.93, 31.9], [-2.16, 3.08, 31.9], [-4.33, 13.76, 31.74], [2.55, 8.09, 31.23], [-4.95, 5.55, 31.23], [0.89, 11.44, 30.73], [-6.33, 7.7, 30.56], [-4.42, 15.2, 30.57], [2.12, 9.97, 30.28], [-0.34, 12.92, 30.29], [3.72, 8.24, 29.26], [-1.93, 14.67, 29.24], [-0.37, 10.54, 29.17], [-2.05, 3.07, 29.13], [-3.3, 16.09, 28.9], [1.41, 5.59, 28.39], [-1.58, 12.78, 28.28], [-2.19, 4.47, 27.94], [-4.21, 12.27, 27.63], [-4.35, 15.15, 27.7], [-0.28, 4.64, 27.42], [0.24, 13.24, 27.26], [-6.26, 13.88, 26.42], [-2.31, 13.88, 26.33], [-2.43, 6.06, 26.27], [-1.73, 2.91, 26.34], [-4.3, 13.8, 25.99], [2.21, 8.0, 25.37], [-5.24, 6.0, 25.19], [0.89, 11.46, 25.53], [-6.5, 7.67, 25.13], [-4.34, 15.09, 24.71], [1.51, 9.94, 24.61], [0.2, 12.69, 24.38]], "largest_force_eV_per_A": 0.071}, "notes_on_the_results": {"known_limit": "Where our DFT code holds a lanthanide's 4f shell in the core, it uses pslibrary's PAW files with an added f projector. That projector was set by agreement with VASP, so a repeat in VASP isn't wholly independent. BiNbO₄'s gap here, which adds spin–orbit shifts from r²SCAN in VASP to HSE06's edges at a set of k-points, is probably wider than HSE06's own. ", "warnings": ["The crystals have begun to react or mix, and the values include that. These atoms have lost at least half of their shortest bonds to their own crystal, and are bonded to the other: 1 O of BiNbO₄ (from Bi to Ho)."]}, "run_times": ["structure search with the learned potential PET-MAD and D3 (240 atoms): 798 s on 16 vCPUs (Intel Xeon).", "r²SCAN+rVV10 potentials and edges of a bulk crystal in our DFT code, 2 runs (4 to 24 atoms): 6 s each on 16 vCPUs (AMD EPYC).", "HSE06 band edges of a bulk crystal in our DFT code (4 atoms): 20 s on 16 vCPUs (AMD EPYC).", "HSE06 band edges of a bulk crystal in our DFT code (24 atoms): 8 s on 60 vCPUs (AMD EPYC).", "r²SCAN+rVV10 relaxation of a slab in our DFT code, 3 runs (72 to 240 atoms): 109 to 1,484 s each on 16 vCPUs (AMD EPYC, Intel Xeon).", "r²SCAN+rVV10 single point of a slab in our DFT code, 3 runs (72 to 240 atoms): 58 to 335 s each on 16 vCPUs (AMD EPYC)."]}